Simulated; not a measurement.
{"material": "I4/mcm CuAl₂(211) on Cmcm InPO₄(112)", "family": "metals on semiconductors and insulators", "design": {"substrate": "InPO4", "film": "CuAl2", "fit": 1}, "method": "One abrupt interface between two stoichiometric slabs in vacuum, at 0 K, with the film strained to the substrate. Indices are on the axes of each space group's standard setting. Each crystal was relaxed beforehand in r²SCAN+rVV10 in VASP. The learned potential PET-MAD ranked its faces and endings, and with D3 chose the arrangement, and but for magnetic metals and some other magnets set the film's thinning and inner displacements and each slab's far face, which DFT holds as they are. r²SCAN+rVV10 in our DFT code (PAW, 480 eV, dipole correction) relaxed up to 6 Å on each side of the interface, and the same atoms of each slab alone, for up to three pairs of endings. The values are those of the pair with the highest work of separation less the cost of its two cuts, which is the potential's less what the bare slabs gain in DFT. Band edges are those of the unstrained bulk crystals in HSE06, plus any spin–orbit shift from r²SCAN in VASP, lined up by the atoms' potentials in each slab's middle, and followed to the interface along any field there.", "check_against_measurements": {"summary": "The barriers were compared with published measurements on 249 pairs, whatever face was measured and with a pair's two barriers related by its measured gap, and were 0.45 eV off for electrons and 0.53 for holes (root mean square), with the largest misses on wide gaps. Their differences between two substrates under one metal beat predicting none, though for electrons only narrowly without the gaps of over 5 eV, but those between two metals on one substrate didn't: they were 0.44 eV off against 0.38, though 70% of those measured at 0.2 eV or more had the right sign. The works were compared with those of 62 pairs, mostly from liquid drops on ceramics or glass and then raised by 28% (the median by which the solid metals' calculated surface energies exceed their liquids' measured surface tensions), and were 0.76 J/m² too high on average, most of all on nitrides, SiC and diamond, and their differences were worse than predicting none (1.04 against 0.54 J/m²). The dipole is unchecked. Where two metals' barriers were calculated to differ by 0.65 eV or more, the measured difference was typically a third of that, so a ranking of metals is the calculation's, and may not hold in real contacts. The 25 electron barriers that were calculated at 0.6 eV or less, with 1.5 eV or more for holes, were 0.5 eV too low on average. About a fifth of the library was added after this comparison: most of its magnets, ordered alloys and semimetals, every crystal of over 24 atoms, and those with Pr, Nd or a noble gas. Eleven electron barriers with those metals, seven of them Cr's, were then 0.77 eV off, or 0.43 without Cr on BN, which was 2.2 eV too low. Three more were stopped unfinished.", "properties": {"electron barrier": {"bar": "missed, with an error in a change of substrate of 0.63 eV, against a bar of 0.40 and 1.31 for predicting no change", "least_change_taken_as_resolved": "0.65 eV"}, "hole barrier": {"bar": "missed, with an error in a change of substrate of 0.80 eV, against a bar of 0.40 and 1.71 for predicting no change", "least_change_taken_as_resolved": "0.8 eV"}}, "failed": {"a barrier's change between two metals on one substrate": "an error of 0.44 eV, against a bar of 0.40 and 0.38 for predicting no change", "work of separation": "an error in a change of 1.04 J/m², against a bar of 0.45 and 0.54 for predicting no change"}}, "known_limit": "Against measurements of liquid metals on crystals with a gap, this method's works of separation did worse than predicting no change. They are those of ideal, clean faces, and can be many times the measured ones, above all on diamond, SiC and nitrides.", "warnings": ["Nothing tests how far the two crystals would react in time, or whether this interface could be grown. Other faces, endings or oxygen contents can give very different values."], "caution": "Some of these results are doubtful; see the notes after them.", "substrate": {"formula": "InPO4", "space_group": "Cmcm", "lattice_lengths_A": [5.329, 7.944, 6.783], "face": "(112)", "cells_in_the_ending": 1, "outer_planes_before_relaxing": "O, O₂ at 1.0 Å, PO at 1.3 Å, In₂ at 1.7 Å", "on_the_relaxed_bare_face": "each element's outermost atom lies at a depth of 0.0 Å for O, 0.9 Å for P and 1.5 Å for In", "hse06_gap_eV": 4.53, "r2scan_rvv10_gap_without_spin_orbit_coupling_eV": 3.34, "spin_orbit_coupling_included": true, "bare_ionisation_energy_eV": 9.22, "bare_electron_affinity_eV": 4.69}, "film": {"formula": "CuAl2", "space_group": "I4/mcm", "lattice_lengths_A": [5.99, 5.99, 4.791], "face": "(211)", "cells_in_the_ending": 1, "outer_planes_before_relaxing": "CuAl, Al₂ at 0.6 Å, CuAl at 1.1 Å, CuAl at 2.4 Å", "on_the_relaxed_bare_face": "each element's outermost atom lies at a depth of 0.0 Å for Cu and 0.3 Å for Al", "note": "The lattice lengths are the unstrained crystal's, and the bare levels the strained film's.", "bare_work_function_eV": 4.31}, "fit": "3 cells of CuAl₂(211) on 2 of InPO₄(112), with [1-31] along [1-10], in 106.7 Å² and 258 atoms; the film is strained by +1.3% and −4.5% in the plane and +1.7% along its normal", "values": {"electron_barrier_eV": 0.81, "hole_barrier_eV": 3.72, "work_of_separation_J_per_m2": 1.54, "shortest_distance_across_A": 1.77, "interface_dipole_eV": -1.19}, "standard_errors": {}, "definitions": {"electron_barrier_eV": "The substrate's conduction edge less the Fermi level.", "hole_barrier_eV": "The Fermi level less the substrate's valence edge.", "work_of_separation_J_per_m2": "The energy to part the interface into two relaxed slabs, with the film still strained.", "shortest_distance_across_A": "The shortest distance between an atom of the substrate and one of the film.", "interface_dipole_eV": "How far joining raises the film's levels against the substrate's, from where a common vacuum level puts them."}, "search": ["the learned potential PET-MAD, with D3's dispersion, relaxed 32 placings, and has a work of separation of 1.72 J/m² for this one", "InPO₄ ends, before relaxing and in one cell of its face, in O, O₂ at 1.0 Å, PO at 1.3 Å, In₂ at 1.7 Å", "CuAl₂ ends, before relaxing and in one cell of its face, in CuAl, Al₂ at 0.6 Å, CuAl at 1.1 Å, CuAl at 2.4 Å"], "other_endings": [], "bonding": "shortest distance across 1.77 Å (Al–O, the film's atom first); contacts within 1.17 times their covalent radii and 0.7 Å of both atoms' shortest: Al–O 6.6 per nm² at 1.77–1.92 Å, Cu–O 0.9 per nm² at 2.09 Å, Cu–In 1.9 per nm² at 2.62–2.83 Å, Al–In 1.9 per nm² at 2.77–2.81 Å", "structure": {"cell_A": [[9.566, 0.0, 0.0], [1.154, 11.152, 0.0], [0.0, 0.0, 44.8]], "symbols": "O O O P O In In O P O O O O O O P O In In O P O O O O O O P O In In O P O O O O O O P O In In O P O O O O O O P O In In O P O O O O O O P O In In O P O O O O O O P O In In O P O O O O O O P O In In O P O O O O O O P O In In O P O O O O O O P O In In O P O O O O O O P O In In O P O O O O O O P O In In O P O O O O O O P O In In O P O O O O O O P O In In O P O O O Cu Al Al Al Al Cu Cu Al Al Al Al Cu Cu Al Al Al Al Cu Cu Al Al Al Al Cu Cu Al Al Al Al Cu Cu Al Al Al Al Cu Cu Al Al Al Al Cu Cu Al Al Al Al Cu Cu Al Al Al Al Cu Cu Al Al Al Al Cu Cu Al Al Al Al Cu Cu Al Al Al Al Cu Cu Al Al Al Al Cu Cu Al Al Al Al Cu Cu Al Al Al Al Cu", "substrate_atoms": 168, "positions_from_the_learned_potential_A": [[3.83, 5.9, 7.31], [10.36, 7.84, 7.26], [3.45, 2.32, 7.87], [4.38, 7.2, 7.99], [5.49, 11.11, 7.9], [4.03, 4.19, 8.47], [1.67, 9.38, 8.4], [3.39, 8.35, 8.17], [3.59, 1.03, 8.74], [4.91, 6.69, 9.35], [2.21, 0.46, 9.13], [1.13, 3.88, 9.31], [4.33, 1.46, 10.01], [3.2, 4.53, 10.41], [1.63, 9.83, 10.51], [1.7, 4.12, 10.71], [2.47, 7.53, 10.79], [1.2, 0.74, 11.01], [4.14, 6.34, 11.21], [1.09, 5.21, 11.55], [1.76, 8.63, 11.53], [1.69, 2.83, 11.58], [5.1, 8.19, 11.91], [2.85, 0.17, 12.13], [2.43, 9.13, 12.8], [0.18, 1.05, 13.09], [3.54, 6.42, 13.25], [3.5, 0.62, 13.42], [4.24, 4.05, 13.44], [4.12, 8.48, 13.81], [1.15, 2.9, 13.81], [2.85, 1.75, 14.18], [3.59, 5.18, 14.2], [4.7, 10.53, 14.37], [2.12, 4.74, 14.53], [1.04, 7.82, 14.82], [4.24, 5.62, 15.49], [3.15, 8.69, 15.78], [0.57, 2.91, 15.94], [1.69, 8.26, 16.11], [1.27, 0.54, 16.13], [1.15, 4.96, 16.5], [4.12, 10.54, 16.5], [1.04, 9.39, 16.87], [0.62, 1.67, 16.89], [1.73, 7.02, 17.07], [3.94, 1.23, 17.22], [2.85, 4.31, 17.52], [1.27, 2.11, 18.18], [4.97, 5.18, 18.47], [3.54, 10.55, 18.63], [3.5, 4.74, 18.81], [4.24, 8.17, 18.82], [2.97, 1.45, 19.19], [1.15, 7.03, 19.19], [2.85, 5.88, 19.56], [3.59, 9.31, 19.58], [3.55, 3.5, 19.76], [2.12, 8.87, 19.92], [4.66, 0.79, 20.21], [4.19, 9.72, 20.91], [1.97, 1.74, 21.15], [5.4, 7.11, 21.49], [0.52, 1.29, 21.49], [1.18, 4.75, 21.46], [1.24, 9.17, 21.84], [2.96, 3.69, 21.77], [4.54, 2.42, 22.21], [10.13, 5.87, 22.27], [0.57, 0.04, 22.49], [3.91, 5.45, 22.77], [2.75, 8.56, 23.26], [1.23, 6.26, 23.56], [5.03, 9.42, 23.86], [2.29, 3.58, 23.77], [3.7, 8.85, 24.38], [2.62, 1.08, 24.19], [2.81, 5.56, 24.71], [9.48, 0.03, 24.58], [3.14, 9.85, 25.43], [2.18, 2.41, 24.74], [4.01, 7.54, 25.2], [0.66, 2.32, 25.13], [3.02, 2.85, 25.95], [8.61, 5.9, 7.31], [5.57, 7.84, 7.26], [8.23, 2.32, 7.87], [9.17, 7.2, 7.99], [10.28, 11.11, 7.9], [8.81, 4.19, 8.47], [6.45, 9.38, 8.4], [8.17, 8.35, 8.17], [8.38, 1.03, 8.74], [9.69, 6.69, 9.35], [7.0, 0.46, 9.13], [5.91, 3.88, 9.31], [9.12, 1.46, 10.01], [7.98, 4.53, 10.41], [6.42, 9.83, 10.51], [6.49, 4.12, 10.71], [7.25, 7.53, 10.79], [5.99, 0.74, 11.01], [8.92, 6.34, 11.21], [5.87, 5.21, 11.55], [6.55, 8.63, 11.53], [6.47, 2.83, 11.58], [9.89, 8.19, 11.91], [7.63, 0.17, 12.13], [7.21, 9.13, 12.8], [4.97, 1.05, 13.09], [8.33, 6.42, 13.25], [8.29, 0.62, 13.42], [9.03, 4.05, 13.44], [8.91, 8.48, 13.81], [5.94, 2.9, 13.81], [7.63, 1.75, 14.18], [8.37, 5.18, 14.2], [9.49, 10.53, 14.37], [6.91, 4.74, 14.53], [5.82, 7.82, 14.82], [9.03, 5.62, 15.49], [7.94, 8.69, 15.78], [5.36, 2.91, 15.94], [6.47, 8.26, 16.11], [6.06, 0.54, 16.13], [5.94, 4.96, 16.5], [8.91, 10.54, 16.5], [5.82, 9.39, 16.87], [5.4, 1.67, 16.89], [6.52, 7.02, 17.07], [8.72, 1.23, 17.22], [7.63, 4.31, 17.52], [6.06, 2.11, 18.18], [9.75, 5.18, 18.47], [8.33, 10.55, 18.63], [8.29, 4.74, 18.81], [9.03, 8.17, 18.82], [7.75, 1.45, 19.19], [5.94, 7.03, 19.19], [7.63, 5.88, 19.56], [8.37, 9.31, 19.58], [8.33, 3.5, 19.76], [6.91, 8.87, 19.92], [9.45, 0.79, 20.21], [9.01, 9.74, 20.89], [6.73, 1.75, 21.18], [10.15, 7.14, 21.34], [5.27, 1.29, 21.51], [5.97, 4.72, 21.6], [5.98, 9.22, 21.85], [7.76, 3.66, 21.77], [9.39, 2.39, 22.24], [5.4, 5.86, 22.42], [5.29, 0.08, 22.53], [8.68, 5.45, 22.64], [7.56, 8.43, 22.98], [6.07, 6.14, 23.76], [9.73, 9.41, 23.7], [7.38, 3.52, 23.86], [8.41, 8.77, 24.16], [7.63, 1.01, 24.04], [7.83, 5.54, 24.78], [4.59, 0.2, 24.72], [7.73, 9.75, 25.17], [6.98, 2.24, 24.58], [8.75, 7.51, 24.97], [5.49, 2.16, 24.77], [7.55, 2.49, 26.08], [1.5, 3.64, 37.54], [3.95, 7.1, 37.24], [3.84, 4.3, 37.09], [9.12, 5.12, 37.13], [6.38, 6.0, 36.75], [1.96, 5.8, 36.51], [5.48, 4.1, 35.23], [1.26, 3.84, 35.04], [5.16, 8.26, 34.74], [3.74, 5.72, 34.6], [0.78, 6.46, 34.28], [6.18, 6.11, 34.06], [6.87, 8.12, 32.89], [5.48, 4.07, 32.7], [2.56, 4.81, 32.38], [7.91, 5.99, 32.24], [5.02, 6.75, 31.88], [0.8, 6.41, 31.68], [4.36, 4.74, 30.53], [6.95, 8.1, 30.33], [6.84, 5.14, 29.9], [2.56, 6.24, 29.84], [2.62, 3.29, 29.52], [5.09, 6.76, 29.29], [5.62, 8.89, 28.14], [4.32, 4.81, 27.97], [1.65, 5.65, 27.22], [7.02, 6.93, 27.76], [4.03, 7.36, 27.03], [0.63, 3.63, 28.38], [5.46, 11.08, 37.54], [6.76, 3.38, 37.24], [6.65, 0.58, 37.09], [2.36, 1.41, 37.13], [9.18, 2.28, 36.75], [4.76, 2.08, 36.51], [8.29, 0.38, 35.23], [4.06, 0.12, 35.04], [7.96, 4.54, 34.74], [6.55, 2.0, 34.6], [3.58, 2.74, 34.28], [8.99, 2.39, 34.06], [9.68, 4.41, 32.89], [8.28, 0.36, 32.7], [5.36, 1.09, 32.38], [1.15, 2.28, 32.24], [7.78, 2.99, 31.9], [3.6, 2.69, 31.7], [7.11, 0.98, 30.57], [9.6, 4.42, 30.47], [9.5, 1.4, 30.01], [5.41, 2.6, 29.87], [6.3, 10.73, 29.73], [7.83, 3.03, 29.21], [8.65, 5.14, 27.33], [6.93, 0.91, 28.1], [3.83, 2.14, 27.36], [9.31, 2.37, 26.68], [6.63, 3.77, 27.22], [5.92, 11.15, 27.32], [8.26, 7.36, 37.54], [1.15, 10.81, 37.24], [1.04, 8.02, 37.09], [6.32, 8.84, 37.13], [3.57, 9.72, 36.75], [8.72, 9.51, 36.51], [2.68, 7.82, 35.23], [8.02, 7.55, 35.04], [1.2, 0.83, 34.74], [10.51, 9.44, 34.6], [7.54, 10.18, 34.28], [3.38, 9.83, 34.06], [2.91, 0.69, 32.89], [2.68, 7.79, 32.7], [9.32, 8.52, 32.38], [5.11, 9.71, 32.24], [2.17, 10.41, 31.9], [7.57, 10.11, 31.74], [1.48, 8.4, 30.51], [2.8, 0.67, 30.36], [3.92, 8.82, 30.01], [9.23, 9.95, 29.83], [9.27, 6.96, 29.38], [2.13, 10.4, 29.29], [1.6, 1.29, 28.19], [1.74, 8.29, 28.02], [7.75, 9.55, 26.99], [3.67, 10.25, 27.17], [10.32, 10.79, 27.29], [9.32, 7.52, 26.93]], "relaxed_positions_A": [[3.83, 5.9, 7.31], [10.36, 7.84, 7.26], [3.45, 2.32, 7.87], [4.38, 7.2, 7.99], [5.49, 11.11, 7.9], [4.03, 4.19, 8.47], [1.67, 9.38, 8.4], [3.39, 8.35, 8.17], [3.59, 1.03, 8.74], [4.91, 6.69, 9.35], [2.21, 0.46, 9.13], [1.13, 3.88, 9.31], [4.33, 1.46, 10.01], [3.2, 4.53, 10.41], [1.63, 9.83, 10.51], [1.7, 4.12, 10.71], [2.47, 7.53, 10.79], [1.2, 0.74, 11.01], [4.14, 6.34, 11.21], [1.09, 5.21, 11.55], [1.76, 8.63, 11.53], [1.69, 2.83, 11.58], [5.1, 8.19, 11.91], [2.85, 0.17, 12.13], [2.43, 9.13, 12.8], [0.18, 1.05, 13.09], [3.54, 6.42, 13.25], [3.5, 0.62, 13.42], [4.24, 4.05, 13.44], [4.12, 8.48, 13.81], [1.15, 2.9, 13.81], [2.85, 1.75, 14.18], [3.59, 5.18, 14.2], [4.7, 10.53, 14.37], [2.12, 4.74, 14.53], [1.04, 7.82, 14.82], [4.24, 5.62, 15.49], [3.15, 8.69, 15.78], [0.57, 2.91, 15.94], [1.69, 8.26, 16.11], [1.27, 0.54, 16.13], [1.15, 4.96, 16.5], [4.12, 10.54, 16.5], [1.04, 9.39, 16.87], [0.62, 1.67, 16.89], [1.73, 7.02, 17.07], [3.94, 1.23, 17.22], [2.85, 4.31, 17.52], [1.27, 2.11, 18.18], [4.97, 5.18, 18.47], [3.54, 10.55, 18.63], [3.5, 4.74, 18.81], [4.24, 8.17, 18.82], [2.97, 1.45, 19.19], [1.15, 7.03, 19.19], [2.85, 5.88, 19.56], [3.59, 9.31, 19.58], [3.55, 3.5, 19.76], [2.12, 8.87, 19.92], [4.66, 0.79, 20.21], [4.19, 9.72, 20.91], [1.98, 1.72, 21.14], [5.39, 7.09, 21.44], [0.53, 1.26, 21.5], [1.2, 4.72, 21.44], [1.24, 9.14, 21.87], [2.96, 3.65, 21.8], [4.56, 2.4, 22.21], [10.13, 5.84, 22.25], [0.58, 0.02, 22.47], [3.9, 5.44, 22.72], [2.73, 8.57, 23.36], [1.22, 6.24, 23.55], [5.03, 9.42, 23.87], [2.28, 3.57, 23.79], [3.72, 8.85, 24.45], [2.61, 1.08, 24.21], [2.8, 5.57, 24.72], [9.47, -0.02, 24.61], [3.21, 9.86, 25.52], [2.16, 2.4, 24.77], [4.04, 7.54, 25.26], [0.65, 2.33, 25.16], [3.01, 2.83, 25.97], [8.61, 5.9, 7.31], [5.57, 7.84, 7.26], [8.23, 2.32, 7.87], [9.17, 7.2, 7.99], [10.28, 11.11, 7.9], [8.81, 4.19, 8.47], [6.45, 9.38, 8.4], [8.17, 8.35, 8.17], [8.38, 1.03, 8.74], [9.69, 6.69, 9.35], [7.0, 0.46, 9.13], [5.91, 3.88, 9.31], [9.12, 1.46, 10.01], [7.98, 4.53, 10.41], [6.42, 9.83, 10.51], [6.49, 4.12, 10.71], [7.25, 7.53, 10.79], [5.99, 0.74, 11.01], [8.92, 6.34, 11.21], [5.87, 5.21, 11.55], [6.55, 8.63, 11.53], [6.47, 2.83, 11.58], [9.89, 8.19, 11.91], [7.63, 0.17, 12.13], [7.21, 9.13, 12.8], [4.97, 1.05, 13.09], [8.33, 6.42, 13.25], [8.29, 0.62, 13.42], [9.03, 4.05, 13.44], [8.91, 8.48, 13.81], [5.94, 2.9, 13.81], [7.63, 1.75, 14.18], [8.37, 5.18, 14.2], [9.49, 10.53, 14.37], [6.91, 4.74, 14.53], [5.82, 7.82, 14.82], [9.03, 5.62, 15.49], [7.94, 8.69, 15.78], [5.36, 2.91, 15.94], [6.47, 8.26, 16.11], [6.06, 0.54, 16.13], [5.94, 4.96, 16.5], [8.91, 10.54, 16.5], [5.82, 9.39, 16.87], [5.4, 1.67, 16.89], [6.52, 7.02, 17.07], [8.72, 1.23, 17.22], [7.63, 4.31, 17.52], [6.06, 2.11, 18.18], [9.75, 5.18, 18.47], [8.33, 10.55, 18.63], [8.29, 4.74, 18.81], [9.03, 8.17, 18.82], [7.75, 1.45, 19.19], [5.94, 7.03, 19.19], [7.63, 5.88, 19.56], [8.37, 9.31, 19.58], [8.33, 3.5, 19.76], [6.91, 8.87, 19.92], [9.45, 0.79, 20.21], [9.03, 9.73, 20.88], [6.74, 1.73, 21.16], [10.17, 7.12, 21.32], [5.28, 1.27, 21.51], [5.98, 4.7, 21.55], [5.96, 9.2, 21.89], [7.76, 3.63, 21.79], [9.4, 2.38, 22.24], [5.39, 5.83, 22.38], [5.31, 0.06, 22.52], [8.67, 5.44, 22.59], [7.55, 8.36, 22.92], [6.07, 6.12, 23.71], [9.7, 9.38, 23.67], [7.36, 3.52, 23.85], [8.37, 8.72, 24.12], [7.64, 1.01, 24.07], [7.8, 5.52, 24.81], [4.58, 0.21, 24.78], [7.66, 9.71, 25.09], [6.98, 2.24, 24.6], [8.71, 7.48, 24.97], [5.49, 2.16, 24.77], [7.57, 2.54, 26.07], [1.54, 3.66, 37.59], [3.99, 7.12, 37.29], [3.88, 4.32, 37.14], [9.16, 5.14, 37.18], [6.41, 6.02, 36.8], [1.99, 5.82, 36.56], [5.52, 4.12, 35.28], [1.29, 3.86, 35.09], [5.19, 8.28, 34.79], [3.78, 5.74, 34.65], [0.82, 6.48, 34.33], [6.22, 6.13, 34.11], [6.91, 8.14, 32.94], [5.52, 4.09, 32.75], [2.6, 4.83, 32.43], [7.95, 6.01, 32.29], [5.04, 6.75, 31.94], [0.82, 6.41, 31.72], [4.4, 4.74, 30.6], [6.94, 8.12, 30.38], [6.86, 5.11, 29.92], [2.61, 6.24, 29.88], [2.55, 3.34, 29.63], [5.09, 6.75, 29.34], [5.6, 8.9, 28.18], [4.36, 4.75, 28.05], [1.62, 5.66, 27.27], [7.05, 7.0, 27.87], [4.02, 7.33, 27.09], [0.63, 3.61, 28.36], [5.49, 11.1, 37.59], [6.79, 3.4, 37.29], [6.68, 0.6, 37.14], [2.39, 1.43, 37.18], [9.22, 2.31, 36.8], [4.8, 2.1, 36.56], [8.33, 0.41, 35.28], [4.1, 0.14, 35.09], [8.0, 4.57, 34.79], [6.58, 2.03, 34.65], [3.62, 2.77, 34.33], [9.03, 2.41, 34.11], [9.71, 4.43, 32.94], [8.32, 0.38, 32.75], [5.4, 1.11, 32.43], [1.19, 2.3, 32.29], [7.8, 3.03, 31.92], [3.64, 2.69, 31.72], [7.09, 1.01, 30.63], [9.62, 4.43, 30.48], [9.49, 1.35, 30.16], [5.36, 2.57, 29.78], [6.29, 10.75, 29.77], [7.86, 2.99, 29.25], [8.65, 5.22, 27.49], [6.99, 0.86, 28.17], [3.62, 2.1, 27.46], [9.3, 2.25, 26.72], [6.68, 3.76, 27.27], [5.94, 11.2, 27.39], [8.3, 7.38, 37.59], [1.18, 10.83, 37.29], [1.08, 8.04, 37.14], [6.35, 8.86, 37.18], [3.61, 9.74, 36.8], [8.76, 9.53, 36.56], [2.72, 7.84, 35.28], [8.05, 7.57, 35.09], [1.23, 0.85, 34.79], [10.54, 9.46, 34.65], [7.58, 10.2, 34.33], [3.42, 9.85, 34.11], [2.95, 0.71, 32.94], [2.71, 7.81, 32.75], [9.36, 8.55, 32.43], [5.15, 9.73, 32.29], [2.19, 10.42, 31.97], [7.58, 10.12, 31.78], [1.5, 8.38, 30.58], [2.8, 0.67, 30.37], [3.93, 8.81, 30.09], [9.27, 9.98, 29.95], [9.24, 6.98, 29.47], [2.13, 10.37, 29.35], [1.48, 1.26, 28.26], [1.75, 8.26, 28.1], [7.68, 9.59, 26.91], [3.7, 10.28, 27.26], [10.28, 10.68, 27.32], [9.31, 7.61, 26.96]], "largest_force_eV_per_A": 0.039}, "notes_on_the_results": {"warnings": ["The joined cell has rearranged, moving an atom of Cu in CuAl₂ by 2.3 Å, and another search could end elsewhere.", "Alone, the slab of InPO₄ has rearranged, moving an atom of O by 1.8 Å. Its bare levels are that slab's, and the work is measured against it."]}, "run_times": ["structure search with the learned potential PET-MAD and D3 (258 atoms): 980 s on 16 vCPUs (AMD EPYC).", "r²SCAN+rVV10 potentials and edges of a bulk crystal in our DFT code (12 atoms): 8 s on 16 vCPUs (AMD EPYC).", "HSE06 band edges of a bulk crystal in our DFT code (12 atoms): 18 s on 16 vCPUs (AMD EPYC).", "r²SCAN+rVV10 relaxation of a slab in our DFT code, 3 runs (90 to 258 atoms): 87 to 2,676 s each on 16 vCPUs (AMD EPYC, Intel Xeon).", "r²SCAN+rVV10 single point of a slab in our DFT code (258 atoms): 702 s on 60 vCPUs (Intel Xeon).", "r²SCAN+rVV10 single point of a slab in our DFT code, 2 runs (90 to 168 atoms): 192 to 282 s each on 16 vCPUs (Intel Xeon)."]}